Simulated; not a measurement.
{"material": "amorphous Ge₃₀Si₆Se₆₄", "family": "chalcogenide glasses", "design": {"Ge": 30, "As": 0, "Sb": 0, "Si": 6, "Ga": 0, "chalcogens": {"Se": 100}}, "nominal_atomic_percent": {"Ge": 30, "Si": 6, "Se": 64.0}, "method": "One small cell of this glass, which a learned potential quenched from the melt. r²SCAN-D3 in the DFT code relaxed the atoms without spin, in a cell whose volume the potential had set, and HSE06 was run on the result. A gap lies between a cell's highest filled and lowest empty levels at Γ. The gap without tail states leaves about four orbitals per hundred atoms out of each band. The formation energy is from the elements' crystals, with no correction. The quench is many orders of magnitude faster than any real melt's, and the glass has no hydrogen or pores, so a deposited film may be denser or lighter. This composition may crystallise or unmix when it is really melted. In tests r²SCAN-D3 lowered the potential's resting cells by 20 to 75 meV/atom, so the potential's structures are approximate.", "check_against_measurements": "None of these values has been checked against measurements.", "atoms_in_the_cell": {"Ge": 24, "Se": 51, "Si": 5}, "shows_crystalline_order": false, "formation_energy_ev_per_atom": -0.229, "r2scan_gap_ev": 1.146, "r2scan_gap_without_tail_states_ev": 1.878, "hse06_gap_ev": 1.577, "hse06_gap_without_tail_states_ev": 2.441, "relaxation": {"converged": true, "steps": 25, "energy_change_ev": -1.665, "largest_force_left_ev_per_angstrom": 0.048}, "structure_from_the_learned_potential": {"cubic_cell_side_angstrom": 13.513, "positions_angstrom": {"Ge": [[2.608, 1.997, 6.202], [10.188, 3.718, 11.056], [4.996, 2.004, 3.039], [1.024, 9.648, 7.793], [11.512, 12.256, 12.771], [8.381, 7.167, 2.498], [13.229, 1.71, 11.645], [8.774, 11.074, 11.913], [10.999, 5.046, 3.33], [3.318, 9.56, 12.535], [13.204, 3.728, 5.019], [8.309, 1.828, 8.567], [8.044, 0.084, 3.328], [2.35, 3.898, 2.667], [6.672, 13.214, 0.654], [7.189, 9.446, 6.709], [9.934, 0.008, 6.602], [7.52, 9.655, 4.213], [3.032, 3.604, 11.664], [9.985, 7.368, 10.189], [13.186, 12.922, 5.531], [9.045, 9.985, 8.393], [0.919, 11.627, 10.91], [2.172, 12.058, 1.542]], "Se": [[11.705, 1.014, 13.358], [6.007, 7.378, 6.936], [10.622, 8.155, 8.057], [4.062, 0.532, 7.369], [1.842, 11.636, 6.587], [8.876, 5.31, 9.881], [6.651, 12.147, 12.05], [7.86, 13.128, 7.717], [2.799, 8.179, 8.314], [8.725, 1.834, 10.909], [8.527, 1.053, 1.2], [3.257, 11.341, 10.952], [10.127, 13.056, 4.274], [3.334, 8.746, 4.567], [1.558, 5.127, 4.634], [11.724, 7.309, 11.814], [1.587, 7.957, 12.833], [13.288, 9.873, 9.756], [10.511, 12.069, 10.608], [4.919, 8.078, 11.605], [0.535, 10.768, 3.005], [8.166, 9.008, 10.644], [11.896, 6.72, 1.85], [8.654, 4.894, 3.136], [10.22, 2.288, 7.219], [6.702, 11.722, 2.692], [6.673, 3.459, 7.953], [4.772, 4.343, 3.066], [6.733, 1.568, 4.622], [4.18, 4.944, 13.268], [0.17, 11.278, 13.169], [11.549, 5.343, 5.625], [12.392, 3.463, 10.243], [9.686, 8.805, 3.637], [4.724, 1.064, 0.815], [2.288, 5.391, 10.32], [4.508, 2.027, 10.652], [11.736, 12.235, 7.405], [1.49, 2.433, 13.045], [5.263, 10.855, 7.033], [13.356, 8.752, 5.965], [0.473, 0.233, 9.938], [9.952, 10.928, 0.453], [3.906, 10.323, 1.164], [12.218, 3.007, 2.97], [3.297, 3.968, 7.294], [0.204, 1.891, 6.618], [8.521, 7.357, 0.127], [6.247, 7.941, 3.092], [2.722, 1.434, 3.847], [10.293, 4.076, 13.423]], "Si": [[1.451, 9.999, 4.922], [4.651, 2.49, 8.4], [3.235, 6.598, 12.019], [4.263, 8.825, 6.69], [10.561, 6.344, 0.026]]}}, "structure_relaxed_by_dft": {"cubic_cell_side_angstrom": 13.513, "positions_angstrom": {"Ge": [[2.692, 2.369, 6.638], [10.049, 3.724, 11.067], [5.019, 1.664, 3.434], [0.98, 9.692, 7.651], [11.289, 12.273, 12.572], [8.438, 6.947, 2.607], [13.108, 1.704, 11.556], [8.629, 11.175, 11.56], [11.191, 4.923, 3.276], [3.265, 9.703, 12.46], [0.004, 4.05, 5.007], [8.432, 1.793, 8.381], [7.849, 13.127, 3.277], [2.652, 3.654, 2.752], [6.314, 12.679, 0.545], [7.285, 9.375, 6.817], [10.023, 13.468, 6.405], [7.556, 9.353, 4.32], [2.995, 3.737, 11.828], [9.939, 7.324, 10.124], [13.497, 13.188, 5.479], [9.395, 9.957, 8.214], [0.686, 11.595, 10.783], [2.363, 12.384, 1.101]], "Se": [[11.627, 0.994, 13.296], [5.955, 7.35, 7.024], [10.708, 7.85, 7.989], [3.67, 0.951, 8.264], [1.927, 11.761, 6.69], [8.716, 5.317, 9.937], [6.594, 12.271, 11.447], [8.128, 13.008, 7.776], [2.774, 8.353, 8.336], [8.759, 1.772, 10.731], [7.992, 0.907, 1.339], [3.028, 11.543, 10.923], [9.966, 12.622, 4.208], [3.601, 9.056, 4.595], [1.91, 5.278, 4.481], [11.618, 7.218, 11.777], [1.416, 8.229, 12.76], [13.108, 9.878, 9.511], [10.479, 12.095, 10.363], [4.773, 8.07, 11.645], [0.912, 11.472, 3.118], [8.156, 9.048, 10.312], [11.988, 6.546, 1.695], [8.858, 4.647, 3.121], [10.187, 2.28, 6.846], [6.829, 11.033, 2.697], [6.743, 3.232, 7.592], [5.127, 3.964, 3.262], [6.499, 0.64, 4.94], [3.717, 5.138, 0.111], [13.327, 11.116, 12.924], [11.759, 5.55, 5.498], [12.284, 3.526, 10.25], [9.756, 8.508, 3.799], [4.263, 0.708, 1.355], [2.032, 5.435, 10.505], [5.134, 3.096, 10.947], [11.899, 12.189, 7.018], [1.564, 2.116, 12.831], [5.436, 10.86, 7.294], [0.009, 8.956, 5.63], [13.45, 0.131, 9.811], [9.641, 11.016, 0.201], [3.946, 10.475, 1.036], [12.491, 2.922, 3.154], [3.63, 4.399, 7.393], [0.328, 2.532, 6.875], [8.505, 7.362, 0.272], [6.292, 7.572, 3.259], [2.791, 1.395, 4.449], [9.998, 4.003, 13.401]], "Si": [[1.708, 10.278, 4.83], [4.794, 2.894, 8.709], [2.991, 6.725, 12.135], [4.354, 8.931, 6.807], [10.465, 6.252, 0.001]]}}, "run_times": ["a learned potential's quench at 0.5 K/ps in LAMMPS, 4 melts to a run, 4 runs (400 atoms): 7,572 to 7,704 s each on 4 vCPUs (Intel Xeon).", "a learned potential's quench of 6 small cells in LAMMPS (80 atoms): 243 s on 4 vCPUs (AMD EPYC).", "r²SCAN-D3 relaxation, 6 runs (79 to 81 atoms): 87 to 284 s each on 16 vCPUs (AMD EPYC, Intel Xeon).", "r²SCAN-D3 single point, 6 runs (79 to 81 atoms): 9 to 32 s each on 16 vCPUs (AMD EPYC, Intel Xeon).", "HSE06 single point, 6 runs (79 to 81 atoms): 27 to 104 s each on 16 vCPUs (AMD EPYC, Intel Xeon)."]}